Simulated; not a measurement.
{"formula": "Zr2MnIr", "space_group": "P4/mmm", "property": "plasma frequency and Fermi velocity", "method": {"name": "r²SCAN", "program": "The DFT code and BoltzTraP2 26.3.1", "known_error": "In our tests on 28 metals, its plasma frequencies missed the measured ones by 13% in the median and were mostly too high, most of all in the magnets Fe and FeSn, at 1.7 and 2.6 times the measured."}, "notes": ["BoltzTraP2 interpolated the bands from 904 irreducible k-points. The sums over the Fermi surface are at 300 K, without spin–orbit coupling. The plasma frequency is Drude's, unscreened. All electrons are taken to have one mean free path λ, which isn't calculated. Correlations that make electrons heavier are left out.", "These are the figures of the magnetic order that is given, and can change much with that order.", "The remaining notes are on the crystal's structure and ground state.", "r²SCAN can give a metal moments that are too large, or that the real one lacks, and can choose the wrong order."], "caution": "The crystal's structure or ground state is in some doubt; see the notes after the results.", "structure": {"cell": {"a": 3.197, "c": 7.104}, "sites": [["Zr", "2g", 0, 0, 0.2566], ["Mn", "1c", 0.5, 0.5, 0], ["Ir", "1d", 0.5, 0.5, 0.5]], "relaxed_in": "r²SCAN", "starting_structure": "a guess, made by putting other elements into a known structure and scaling its cell"}, "values": {"plasma_frequency_eV": 3.38, "rms_fermi_velocity_1e5_m_per_s": 3.58, "resistivity_times_mean_free_path_1e-16_ohm_m2": 16.5, "lowest_plasma_frequency_eV": 1.18, "highest_plasma_frequency_eV": 4.05, "resistivity_times_mean_free_path_along_best_axis_1e-16_ohm_m2": 11.6, "resistivity_times_mean_free_path_along_worst_axis_1e-16_ohm_m2": 105}, "ground_state": {"method": "r²SCAN", "program": "dft", "energy_above_hull_meV_per_atom": 131, "magnetic_order": "antiferromagnetic"}, "notes_on_the_results": {"notes": ["The plasma frequency is 4.05 eV in the ab plane and 1.18 along c, with a root mean square of 3.38. On their own k-mesh, these sums have 0.62 states per eV and atom at the Fermi level.", "The resistivity times λ is 11.6 × 10⁻¹⁶ Ω m² in the ab plane and 105 along c, with a harmonic mean of 16.5.", "The remaining notes are on the crystal's structure and ground state.", "Against the structure on which the magnetic orders were first compared, the lowest one's relaxation strains the crystal by up to 5.1%."]}, "run_times": {"this_property": ["r²SCAN single point with band energies, 8 runs (8 atoms, 676 k-points, spin-polarised): from 14 s (bands at 144 k-points) to 26 s (bands at 320 k-points) on 16 vCPUs (AMD EPYC), summing to 2.7 min.", "BoltzTraP2, band interpolation and Boltzmann transport, 4 runs (8 atoms, 16 bands): from 5 s (63 irreducible k-points) to 11 s (904 irreducible k-points) on 4 vCPUs (Intel Xeon), summing to 29 s.", "Together these used 46 vCPU-minutes."]}}